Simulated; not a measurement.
{"material": "Fm-3m ThGe(100) on Pn-3m Ag₂O(100)", "family": "metals on semiconductors and insulators", "design": {"substrate": "Ag2O", "film": "ThGe", "fit": 1}, "method": "One abrupt interface between two stoichiometric slabs in vacuum, at 0 K, with the film strained to the substrate. Indices are on the axes of each space group's standard setting. Each crystal was relaxed beforehand in r²SCAN+rVV10 in VASP. The learned potential PET-MAD ranked its faces and endings, and with D3 chose the arrangement, and but for magnetic metals and some other magnets set the film's thinning and inner displacements and each slab's far face, which DFT holds as they are. r²SCAN+rVV10 in our DFT code (PAW, 480 eV, dipole correction) relaxed up to 6 Å on each side of the interface, and the same atoms of each slab alone, for up to three pairs of endings. The values are those of the pair with the highest work of separation less the cost of its two cuts, which is the potential's. That pair's bare substrate is then looked up in a table, made once beforehand, of the slabs that this library's calculations relaxed for the same cut of that face. The lowest in the same cell and on the same k-mesh is taken, unless one on another mesh, or in a smaller cell that tiles this one, is clearly lower. Any with more paired anions is passed over. The table's slab is run as it stands, in this cell and on this k-mesh, and here it's 0.36 J/m² lower than the search's own. So the work of separation, the substrate's bare levels and the dipole are that slab's. The bare film is the search's own, and may not be its lowest. The field that carries the joined cell's band edges to the interface is still fitted with the search's own slab. Band edges are those of the unstrained bulk crystals in HSE06, plus any spin–orbit shift, lined up by the atoms' potentials in each slab's middle, and followed to the interface along any field there. The spin–orbit shifts of Ag₂O are HSE06's own, on that build. They're how far the whole zone's edges move, against the mean potential, when the coupling is turned on.", "check_against_measurements": {"summary": "The barriers were compared with published measurements on 249 pairs, whatever face was measured and with a pair's two barriers related by its measured gap, and were 0.45 eV off for electrons and 0.53 for holes (root mean square), with the largest misses on wide gaps. Their differences between two substrates under one metal beat predicting none, though for electrons only narrowly without the gaps of over 5 eV, but those between two metals on one substrate didn't: they were 0.44 eV off against 0.38, though 70% of those measured at 0.2 eV or more had the right sign. The works were compared with those of 62 pairs, mostly from liquid drops on ceramics or glass and then raised by 28% (the median by which the solid metals' calculated surface energies exceed their liquids' measured surface tensions), and were 0.76 J/m² too high on average, most of all on nitrides, SiC and diamond, and their differences were worse than predicting none (1.04 against 0.54 J/m²). The dipole is unchecked. Where two metals' barriers were calculated to differ by 0.65 eV or more, the measured difference was typically a third of that, so a ranking of metals is the calculation's, and may not hold in real contacts. The 25 electron barriers that were calculated at 0.6 eV or less, with 1.5 eV or more for holes, were 0.5 eV too low on average. About a fifth of the library was added after this comparison: most of its magnets, ordered alloys and semimetals, every crystal of over 24 atoms, and those with Pr, Nd or a noble gas. Eleven electron barriers with those metals, seven of them Cr's, were then 0.77 eV off, or 0.43 without Cr on BN, which was 2.2 eV too low. Three more were stopped unfinished.", "properties": {"electron barrier": {"bar": "missed, with an error in a change of substrate of 0.63 eV, against a bar of 0.40 and 1.31 for predicting no change", "least_change_taken_as_resolved": "0.65 eV"}, "hole barrier": {"bar": "missed, with an error in a change of substrate of 0.80 eV, against a bar of 0.40 and 1.71 for predicting no change", "least_change_taken_as_resolved": "0.8 eV"}}, "failed": {"a barrier's change between two metals on one substrate": "an error of 0.44 eV, against a bar of 0.40 and 0.38 for predicting no change", "work of separation": "an error in a change of 1.04 J/m², against a bar of 0.45 and 0.54 for predicting no change"}}, "known_limit": "Against measurements of liquid metals on crystals with a gap, this method's works of separation did worse than predicting no change. They are those of ideal, clean faces, and can be many times the measured ones, above all on diamond, SiC and nitrides.", "warnings": ["Nothing tests how far the two crystals would react in time, or whether this interface could be grown. Other faces, endings or oxygen contents can give very different values."], "caution": "Some of these results are doubtful; see the notes after them.", "substrate": {"formula": "Ag2O", "space_group": "Pn-3m", "lattice_lengths_A": [4.729, 4.729, 4.729], "face": "(100)", "cells_in_the_ending": 1, "outer_planes_before_relaxing": "Ag, O at 1.2 Å, Ag₂ at 2.4 Å (the cut goes through a plane of Ag₂, and leaves it partly filled, with Ag)", "on_the_relaxed_bare_face": "each element's outermost atom lies at a depth of 0.0 Å for Ag and 0.0 Å for O", "hse06_gap_eV": 1.01, "r2scan_rvv10_gap_without_spin_orbit_coupling_eV": 0.24, "spin_orbit_coupling_included": true, "bare_ionisation_energy_eV": 6.3, "bare_electron_affinity_eV": 5.29}, "film": {"formula": "ThGe", "space_group": "Fm-3m", "lattice_lengths_A": [6.074, 6.074, 6.074], "face": "(100)", "cells_in_the_ending": 1, "outer_planes_before_relaxing": "ThGe, ThGe at 3.0 Å", "on_the_relaxed_bare_face": "each element's outermost atom lies at a depth of 0.0 Å for Ge and 0.1 Å for Th", "note": "The lattice lengths are the unstrained crystal's, and the bare levels the strained film's.", "bare_work_function_eV": 3.83}, "fit": "5 cells of ThGe(100) on 4 of Ag₂O(100), with [031] along [010], in 89.4 Å² and 160 atoms; the film is strained by −1.5% and −1.5% in the plane and +0.4% along its normal", "values": {"electron_barrier_eV": 0.03, "hole_barrier_eV": 0.98, "work_of_separation_J_per_m2": 2.96, "shortest_distance_across_A": 1.91, "interface_dipole_eV": -1.49}, "standard_errors": {"electron_barrier_eV": 0.2, "hole_barrier_eV": 0.2, "interface_dipole_eV": 0.2}, "definitions": {"electron_barrier_eV": "The substrate's conduction edge less the Fermi level.", "hole_barrier_eV": "The Fermi level less the substrate's valence edge.", "work_of_separation_J_per_m2": "The energy to part the interface into two relaxed slabs, with the film still strained.", "shortest_distance_across_A": "The shortest distance between an atom of the substrate and one of the film.", "interface_dipole_eV": "How far joining raises the film's levels against the substrate's, from where a common vacuum level puts them.", "standard_errors": "Rough allowances for tied endings, a field in a slab, charge in r²SCAN's bands or a semimetal's gap on the k-mesh. They aren't statistical, and leave out the method's own error."}, "search": ["the learned potential PET-MAD, with D3's dispersion, relaxed 32 placings, and has a work of separation of 3.41 J/m² for this one, against its own bare slabs", "Ag₂O ends, before relaxing and in one cell of its face, in Ag, O at 1.2 Å, Ag₂ at 2.4 Å (the cut goes through a plane of Ag₂, and leaves it partly filled, with Ag)", "ThGe ends, before relaxing and in one cell of its face, in ThGe, ThGe at 3.0 Å"], "other_endings": [], "bonding": "shortest distance across 1.91 Å (Ge–O, the film's atom first); contacts within 1.17 times their covalent radii and 0.7 Å of both atoms' shortest: Ge–O 1.1 per nm² at 1.91 Å, Th–O 5.6 per nm² at 2.02–2.32 Å, Ge–Ag 6.7 per nm² at 2.50–2.96 Å, Th–Ag 2.2 per nm² at 3.16–3.18 Å", "structure": {"cell_A": [[9.457, 0.0, 0.0], [0.0, 9.457, 0.0], [0.0, 0.0, 46.08]], "symbols": "Ag O Ag Ag O Ag Ag O Ag Ag O Ag Ag O Ag Ag O Ag Ag O Ag Ag O Ag Ag O Ag Ag O Ag Ag O Ag Ag O Ag Ag O Ag Ag O Ag Ag O Ag Ag O Ag Ag O Ag Ag O Ag Ag O Ag Ag O Ag Ag O Ag Ag O Ag Ag O Ag Ag O Ag Ag O Ag Ag O Ag Ag O Ag Ag O Ag Ag O Ag Ag O Ag Ag O Ag Ag O Ag Ag O Ag Ag O Ag Ag O Ag Ag O Ag Ag O Ag Ag O Ag Ag O Ag Ag O Ag Th Ge Th Ge Th Ge Th Ge Th Ge Th Ge Th Ge Th Ge Th Ge Th Ge Th Ge Th Ge Th Ge Th Ge Th Ge Th Ge Th Ge Th Ge Th Ge Th Ge", "substrate_atoms": 120, "positions_from_the_learned_potential_A": [[3.58, 1.17, 6.66], [2.06, 2.69, 6.89], [1.12, 1.4, 8.16], [3.35, 3.62, 8.16], [0.0, 0.01, 9.25], [3.56, 1.18, 10.48], [1.18, 3.56, 10.47], [2.36, 2.36, 11.66], [1.18, 1.18, 12.84], [3.55, 3.55, 12.84], [0.0, 0.0, 14.03], [3.55, 1.18, 15.21], [1.18, 3.55, 15.21], [2.36, 2.36, 16.39], [1.18, 1.18, 17.57], [3.55, 3.55, 17.57], [0.0, 0.0, 18.75], [3.55, 1.18, 19.94], [1.18, 3.55, 19.94], [2.36, 2.36, 21.12], [1.18, 1.18, 22.3], [3.55, 3.55, 22.3], [0.0, 0.0, 23.48], [3.38, 1.12, 24.55], [1.17, 3.29, 24.48], [2.13, 2.05, 25.88], [0.31, 1.4, 27.18], [3.61, 3.42, 26.63], [1.07, 3.54, 27.97], [2.75, 6.0, 27.96], [3.58, 5.9, 6.66], [2.06, 7.42, 6.89], [1.12, 6.13, 8.16], [3.35, 8.35, 8.16], [0.0, 4.74, 9.25], [3.56, 5.9, 10.48], [1.18, 8.29, 10.47], [2.36, 7.09, 11.66], [1.18, 5.91, 12.84], [3.55, 8.28, 12.84], [0.0, 4.73, 14.03], [3.55, 5.91, 15.21], [1.18, 8.28, 15.21], [2.36, 7.09, 16.39], [1.18, 5.91, 17.57], [3.55, 8.28, 17.57], [0.0, 4.73, 18.75], [3.55, 5.91, 19.94], [1.18, 8.28, 19.94], [2.36, 7.09, 21.12], [1.18, 5.91, 22.3], [3.55, 8.28, 22.3], [0.0, 4.73, 23.48], [3.24, 5.64, 24.63], [1.04, 8.03, 24.62], [1.88, 6.56, 25.91], [1.18, 8.2, 27.56], [3.65, 8.16, 25.97], [8.93, 6.46, 28.0], [3.1, 0.79, 27.76], [8.31, 1.17, 6.66], [6.78, 2.69, 6.89], [5.85, 1.4, 8.16], [8.07, 3.62, 8.16], [4.73, 0.01, 9.25], [8.29, 1.18, 10.48], [5.91, 3.56, 10.47], [7.09, 2.36, 11.66], [5.91, 1.18, 12.84], [8.28, 3.55, 12.84], [4.73, 0.0, 14.03], [8.28, 1.18, 15.21], [5.91, 3.55, 15.21], [7.09, 2.36, 16.39], [5.91, 1.18, 17.57], [8.28, 3.55, 17.57], [4.73, 0.0, 18.75], [8.28, 1.18, 19.94], [5.91, 3.55, 19.94], [7.09, 2.36, 21.12], [5.91, 1.18, 22.3], [8.28, 3.55, 22.3], [4.73, 0.0, 23.48], [8.3, 1.29, 24.7], [6.08, 3.67, 24.69], [7.24, 2.55, 25.99], [5.67, 1.07, 26.52], [0.16, 4.97, 26.46], [5.4, 2.43, 29.54], [7.72, 3.41, 27.93], [8.31, 5.9, 6.66], [6.78, 7.42, 6.89], [5.85, 6.13, 8.16], [8.07, 8.35, 8.16], [4.73, 4.74, 9.25], [8.29, 5.9, 10.48], [5.91, 8.29, 10.47], [7.09, 7.09, 11.66], [5.91, 5.91, 12.84], [8.28, 8.28, 12.84], [4.73, 4.73, 14.03], [8.28, 5.91, 15.21], [5.91, 8.28, 15.21], [7.09, 7.09, 16.39], [5.91, 5.91, 17.57], [8.28, 8.28, 17.57], [4.73, 4.73, 18.75], [8.28, 5.91, 19.94], [5.91, 8.28, 19.94], [7.09, 7.09, 21.12], [5.91, 5.91, 22.3], [8.28, 8.28, 22.3], [4.73, 4.73, 23.48], [8.2, 6.12, 24.43], [6.13, 8.43, 24.58], [7.42, 7.47, 25.83], [6.17, 6.01, 26.66], [7.92, 8.85, 27.57], [4.91, 4.73, 27.73], [5.23, 8.33, 28.1], [0.27, 9.4, 39.23], [1.21, 2.78, 39.42], [1.21, 2.78, 36.27], [0.26, 9.4, 36.29], [0.25, 9.41, 33.26], [1.21, 2.76, 33.19], [1.13, 2.97, 29.92], [0.33, 0.05, 29.69], [2.16, 5.61, 39.23], [3.11, 8.45, 39.42], [3.1, 8.45, 36.27], [2.15, 5.62, 36.29], [2.15, 5.61, 33.32], [3.07, 8.48, 33.31], [3.12, 8.36, 30.4], [2.29, 5.65, 30.42], [5.94, 7.51, 39.23], [6.89, 0.89, 39.42], [6.88, 0.89, 36.27], [5.93, 7.51, 36.29], [5.93, 7.51, 33.3], [6.88, 0.89, 33.2], [6.89, 0.98, 30.22], [6.02, 7.56, 30.34], [7.83, 3.72, 39.23], [8.78, 6.56, 39.42], [8.77, 6.56, 36.27], [7.82, 3.73, 36.29], [7.83, 3.73, 33.31], [8.78, 6.6, 33.22], [8.86, 6.58, 30.01], [7.87, 3.82, 30.42], [4.05, 1.83, 39.23], [5.0, 4.67, 39.42], [4.99, 4.67, 36.27], [4.04, 1.83, 36.29], [4.05, 1.83, 33.31], [4.99, 4.65, 33.16], [5.06, 4.63, 29.86], [3.78, 1.7, 30.14]], "relaxed_positions_A": [[3.58, 1.17, 6.66], [2.06, 2.69, 6.89], [1.12, 1.4, 8.16], [3.35, 3.62, 8.16], [0.0, 0.01, 9.25], [3.56, 1.18, 10.48], [1.18, 3.56, 10.47], [2.36, 2.36, 11.66], [1.18, 1.18, 12.84], [3.55, 3.55, 12.84], [0.0, 0.0, 14.03], [3.55, 1.18, 15.21], [1.18, 3.55, 15.21], [2.36, 2.36, 16.39], [1.18, 1.18, 17.57], [3.55, 3.55, 17.57], [0.0, 0.0, 18.75], [3.55, 1.18, 19.94], [1.18, 3.55, 19.94], [2.36, 2.36, 21.12], [1.18, 1.18, 22.3], [3.55, 3.55, 22.3], [0.0, 0.0, 23.48], [3.35, 1.24, 24.41], [1.07, 3.33, 24.55], [2.05, 2.02, 25.8], [0.31, 1.43, 27.25], [3.5, 3.41, 26.62], [1.33, 3.45, 28.05], [2.88, 6.18, 28.0], [3.58, 5.9, 6.66], [2.06, 7.42, 6.89], [1.12, 6.13, 8.16], [3.35, 8.35, 8.16], [0.0, 4.74, 9.25], [3.56, 5.9, 10.48], [1.18, 8.29, 10.47], [2.36, 7.09, 11.66], [1.18, 5.91, 12.84], [3.55, 8.28, 12.84], [0.0, 4.73, 14.03], [3.55, 5.91, 15.21], [1.18, 8.28, 15.21], [2.36, 7.09, 16.39], [1.18, 5.91, 17.57], [3.55, 8.28, 17.57], [0.0, 4.73, 18.75], [3.55, 5.91, 19.94], [1.18, 8.28, 19.94], [2.36, 7.09, 21.12], [1.18, 5.91, 22.3], [3.55, 8.28, 22.3], [0.0, 4.73, 23.48], [3.31, 5.73, 24.63], [1.04, 8.06, 24.63], [1.98, 6.68, 25.91], [1.15, 8.24, 27.6], [3.63, 8.36, 25.96], [8.86, 6.47, 27.93], [3.08, 0.83, 27.9], [8.31, 1.17, 6.66], [6.78, 2.69, 6.89], [5.85, 1.4, 8.16], [8.07, 3.62, 8.16], [4.73, 0.01, 9.25], [8.29, 1.18, 10.48], [5.91, 3.56, 10.47], [7.09, 2.36, 11.66], [5.91, 1.18, 12.84], [8.28, 3.55, 12.84], [4.73, 0.0, 14.03], [8.28, 1.18, 15.21], [5.91, 3.55, 15.21], [7.09, 2.36, 16.39], [5.91, 1.18, 17.57], [8.28, 3.55, 17.57], [4.73, 0.0, 18.75], [8.28, 1.18, 19.94], [5.91, 3.55, 19.94], [7.09, 2.36, 21.12], [5.91, 1.18, 22.3], [8.28, 3.55, 22.3], [4.73, 0.0, 23.48], [8.28, 1.23, 24.75], [5.99, 3.58, 24.72], [7.14, 2.44, 26.03], [5.53, 0.99, 26.47], [0.4, 4.95, 26.66], [5.42, 2.39, 29.33], [7.73, 3.42, 27.91], [8.31, 5.9, 6.66], [6.78, 7.42, 6.89], [5.85, 6.13, 8.16], [8.07, 8.35, 8.16], [4.73, 4.74, 9.25], [8.29, 5.9, 10.48], [5.91, 8.29, 10.47], [7.09, 7.09, 11.66], [5.91, 5.91, 12.84], [8.28, 8.28, 12.84], [4.73, 4.73, 14.03], [8.28, 5.91, 15.21], [5.91, 8.28, 15.21], [7.09, 7.09, 16.39], [5.91, 5.91, 17.57], [8.28, 8.28, 17.57], [4.73, 4.73, 18.75], [8.28, 5.91, 19.94], [5.91, 8.28, 19.94], [7.09, 7.09, 21.12], [5.91, 5.91, 22.3], [8.28, 8.28, 22.3], [4.73, 4.73, 23.48], [8.32, 6.04, 24.59], [6.12, 8.34, 24.5], [7.38, 7.4, 25.8], [6.19, 5.91, 26.69], [7.88, 8.84, 27.53], [4.81, 4.71, 27.73], [5.22, 8.22, 28.09], [0.31, 9.43, 39.31], [1.26, 2.81, 39.49], [1.25, 2.81, 36.35], [0.3, 9.43, 36.37], [0.3, 9.43, 33.31], [1.25, 2.77, 33.31], [1.19, 2.94, 30.02], [0.27, 0.04, 29.74], [2.2, 5.64, 39.31], [3.15, 8.48, 39.49], [3.14, 8.48, 36.35], [2.19, 5.65, 36.37], [2.2, 5.62, 33.34], [3.13, 8.49, 33.37], [3.1, 8.42, 30.45], [2.26, 5.7, 30.44], [5.99, 7.53, 39.31], [6.93, 0.91, 39.49], [6.92, 0.91, 36.35], [5.98, 7.54, 36.37], [6.0, 7.51, 33.34], [6.93, 0.91, 33.29], [6.85, 0.98, 30.23], [5.98, 7.53, 30.38], [7.88, 3.75, 39.31], [8.82, 6.59, 39.49], [8.82, 6.59, 36.35], [7.87, 3.75, 36.37], [7.87, 3.77, 33.32], [8.84, 6.62, 33.33], [8.81, 6.57, 29.95], [7.88, 3.8, 30.44], [4.09, 1.86, 39.31], [5.04, 4.7, 39.49], [5.03, 4.7, 36.35], [4.08, 1.86, 36.37], [4.08, 1.88, 33.36], [5.04, 4.67, 33.31], [5.04, 4.61, 29.88], [3.89, 1.76, 30.27]], "largest_force_eV_per_A": 0.011}, "notes_on_the_results": {"warnings": ["Ag₂O's bare levels, and so the dipole, are those of its partly filled plane, and may be far from a real surface's. So may the line-up, where the crystals hardly bond.", "The Fermi level has reached r²SCAN's own conduction band, whose carriers hold it back, so the barriers are less sure. The edges are read just behind the relaxed atoms.", "The joined cell has rearranged, moving an atom of O in Ag₂O by 3.7 Å, and another search could end elsewhere.", "The crystals have begun to react or mix, and the values include that. These atoms have lost at least half of their shortest bonds to their own crystal, and are bonded to the other: 1 Ag of Ag₂O (from O to Th), 1 O of Ag₂O (from Ag to Ge) and 1 Ag of Ag₂O (from O to Ge).", "Alone, the slab of Ag₂O has rearranged, moving an atom of Ag by 2.0 Å. Its bare levels are that slab's, and the work is measured against it.", "The method joins the film to the table's slab again only where under 0.5 J/m² of work is left, so this joined cell is the search's own, and may not be the lowest. A lower one would have a higher work, and could have another line-up and dipole.", "The comparison with measurements had each search's own bare slabs and joined cell, so it doesn't test a work that is found this way.", "The comparison with measurements had no search of the whole zone, and took every spin–orbit shift from r²SCAN, so it doesn't test how the edges of Ag₂O are found here."]}, "run_times": ["structure search with the learned potential PET-MAD and D3 (160 atoms): 460 s on 16 vCPUs (AMD EPYC).", "r²SCAN+rVV10 potentials and edges of a bulk crystal in our DFT code (6 atoms): 4 s on 16 vCPUs (AMD EPYC).", "HSE06 band edges of a bulk crystal in our DFT code (6 atoms): 6 s on 16 vCPUs (AMD EPYC).", "r²SCAN+rVV10 relaxation of a slab in our DFT code, 3 runs (40 to 160 atoms): 57 to 1,021 s each on 16 vCPUs (Intel Xeon).", "r²SCAN+rVV10 single point of a slab in our DFT code (160 atoms): 261 s on 60 vCPUs (AMD EPYC).", "r²SCAN+rVV10 single point of a slab in our DFT code, 2 runs (40 to 120 atoms): 37 to 252 s each on 16 vCPUs (AMD EPYC).", "r²SCAN+rVV10 single point of the table's slab in our DFT code (120 atoms): 189 s on 16 vCPUs (Intel Xeon).", "HSE06 band edges of Ag₂O, at listed points and over the zone, in our DFT code (6 atoms): 10 s on 16 vCPUs (AMD EPYC).", "HSE06 band edges of Ag₂O over the zone, without and with spin–orbit coupling, each started from r²SCAN, in our DFT code (6 atoms): 138 s on 16 vCPUs (Intel Xeon)."]}